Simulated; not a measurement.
{"material": "Cmcm ScSi(111) on P4₂/nmc HfO₂(100)", "family": "metals on semiconductors and insulators", "design": {"substrate": "HfO2 P4_2/nmc", "film": "ScSi", "fit": 1}, "method": "One abrupt interface between two stoichiometric slabs in vacuum, at 0 K, with the film strained to the substrate. Indices are on the axes of each space group's standard setting. Each crystal was relaxed beforehand in r²SCAN+rVV10 in VASP. The learned potential PET-MAD ranked its faces and endings, and with D3 chose the arrangement, and but for magnetic metals and some other magnets set the film's thinning and inner displacements and each slab's far face, which DFT holds as they are. r²SCAN+rVV10 in our DFT code (PAW, 480 eV, dipole correction) relaxed up to 6 Å on each side of the interface, and the same atoms of each slab alone, for up to three pairs of endings. The values are those of the pair with the highest work of separation less the cost of its two cuts, which is the potential's less what the bare slabs gain in DFT. Band edges are those of the unstrained bulk crystals in HSE06, plus any spin–orbit shift from r²SCAN in VASP, lined up by the atoms' potentials in each slab's middle, and followed to the interface along any field there.", "check_against_measurements": {"summary": "The barriers were compared with published measurements on 249 pairs, whatever face was measured and with a pair's two barriers related by its measured gap, and were 0.45 eV off for electrons and 0.53 for holes (root mean square), with the largest misses on wide gaps. Their differences between two substrates under one metal beat predicting none, though for electrons only narrowly without the gaps of over 5 eV, but those between two metals on one substrate didn't: they were 0.44 eV off against 0.38, though 70% of those measured at 0.2 eV or more had the right sign. The works were compared with those of 62 pairs, mostly from liquid drops on ceramics or glass and then raised by 28% (the median by which the solid metals' calculated surface energies exceed their liquids' measured surface tensions), and were 0.76 J/m² too high on average, most of all on nitrides, SiC and diamond, and their differences were worse than predicting none (1.04 against 0.54 J/m²). The dipole is unchecked. Where two metals' barriers were calculated to differ by 0.65 eV or more, the measured difference was typically a third of that, so a ranking of metals is the calculation's, and may not hold in real contacts. The 25 electron barriers that were calculated at 0.6 eV or less, with 1.5 eV or more for holes, were 0.5 eV too low on average. About a fifth of the library was added after this comparison: most of its magnets, ordered alloys and semimetals, every crystal of over 24 atoms, and those with Pr, Nd or a noble gas. Eleven electron barriers with those metals, seven of them Cr's, were then 0.77 eV off, or 0.43 without Cr on BN, which was 2.2 eV too low. Three more were stopped unfinished.", "properties": {"electron barrier": {"bar": "missed, with an error in a change of substrate of 0.63 eV, against a bar of 0.40 and 1.31 for predicting no change", "least_change_taken_as_resolved": "0.65 eV"}, "hole barrier": {"bar": "missed, with an error in a change of substrate of 0.80 eV, against a bar of 0.40 and 1.71 for predicting no change", "least_change_taken_as_resolved": "0.8 eV"}}, "failed": {"a barrier's change between two metals on one substrate": "an error of 0.44 eV, against a bar of 0.40 and 0.38 for predicting no change", "work of separation": "an error in a change of 1.04 J/m², against a bar of 0.45 and 0.54 for predicting no change"}}, "known_limit": "Against measurements of liquid metals on crystals with a gap, this method's works of separation did worse than predicting no change. They are those of ideal, clean faces, and can be many times the measured ones, above all on diamond, SiC and nitrides.", "warnings": ["Nothing tests how far the two crystals would react in time, or whether this interface could be grown. Other faces, endings or oxygen contents can give very different values."], "substrate": {"formula": "HfO2", "space_group": "P4_2/nmc", "lattice_lengths_A": [3.564, 3.564, 5.152], "face": "(100)", "cells_in_the_ending": 1, "outer_planes_before_relaxing": "HfO₂, HfO₂ at 1.8 Å", "on_the_relaxed_bare_face": "each element's outermost atom lies at a depth of 0.0 Å for O and 0.3 Å for Hf", "hse06_gap_eV": 6.3, "r2scan_rvv10_gap_without_spin_orbit_coupling_eV": 5.16, "spin_orbit_coupling_included": true, "bare_ionisation_energy_eV": 7.18, "bare_electron_affinity_eV": 0.88}, "film": {"formula": "ScSi", "space_group": "Cmcm", "lattice_lengths_A": [3.986, 9.885, 3.663], "face": "(111)", "cells_in_the_ending": 1, "outer_planes_before_relaxing": "ScSi, ScSi at 0.8 Å, ScSi at 2.7 Å", "on_the_relaxed_bare_face": "each element's outermost atom lies at a depth of 0.0 Å for Si and 0.3 Å for Sc", "note": "The lattice lengths are the unstrained crystal's, and the bare levels the strained film's.", "bare_work_function_eV": 4.13}, "fit": "2 cells of ScSi(111) on 3 of HfO₂(100), with [11-2] along [011], in 55.1 Å² and 139 atoms; the film is strained by +2.5% and −3.1% in the plane and +0.5% along its normal", "values": {"electron_barrier_eV": 2.35, "hole_barrier_eV": 3.96, "work_of_separation_J_per_m2": 1.39, "shortest_distance_across_A": 2.0, "interface_dipole_eV": 0.91}, "standard_errors": {}, "definitions": {"electron_barrier_eV": "The substrate's conduction edge less the Fermi level.", "hole_barrier_eV": "The Fermi level less the substrate's valence edge.", "work_of_separation_J_per_m2": "The energy to part the interface into two relaxed slabs, with the film still strained.", "shortest_distance_across_A": "The shortest distance between an atom of the substrate and one of the film.", "interface_dipole_eV": "How far joining raises the film's levels against the substrate's, from where a common vacuum level puts them."}, "search": ["the learned potential PET-MAD, with D3's dispersion, relaxed 32 placings, and has a work of separation of 1.53 J/m² for this one", "HfO₂ ends, before relaxing and in one cell of its face, in HfO₂, HfO₂ at 1.8 Å", "ScSi ends, before relaxing and in one cell of its face, in ScSi, ScSi at 0.8 Å, ScSi at 2.7 Å"], "other_endings": [], "bonding": "shortest distance across 2.00 Å (Sc–O, the film's atom first); contacts within 1.17 times their covalent radii and 0.7 Å of both atoms' shortest: Sc–O 5.4 per nm² at 2.00–2.09 Å, Si–Hf 3.6 per nm² at 2.70–2.81 Å, Sc–Hf 1.8 per nm² at 3.43 Å", "structure": {"cell_A": [[3.564, 5.152, 0.0], [-7.128, 5.152, 0.0], [0.0, 0.0, 44.8]], "symbols": "Hf O O Hf O O Hf O O Hf O O Hf O O Hf O O Hf O O Hf O O Hf O O Hf O O Hf O O Hf O O Hf O O Hf O O Hf O O Hf O O Hf O O Hf O O Hf O O Hf O O Hf O O Hf O O Hf O O Hf O O Hf O O Hf O O Hf O O Hf O O Hf O O Hf O O Hf O O Hf O O Hf O O Si Sc Sc Si Si Sc Sc Si Si Sc Sc Si Si Sc Sc Si Si Sc Sc Si Si Sc Sc Si Si Sc Sc Si Si Sc Sc Si Si Sc Sc Si Si Sc Sc Si", "substrate_atoms": 99, "positions_from_the_learned_potential_A": [[-3.56, 7.2, 6.88], [-1.78, 6.06, 6.54], [-1.78, 8.49, 6.6], [-1.78, 4.68, 8.14], [-3.56, 5.85, 8.39], [-3.57, 8.47, 8.43], [-3.56, 7.67, 10.37], [-1.78, 6.72, 10.36], [-5.35, 4.14, 10.2], [-1.78, 5.15, 12.04], [-3.56, 6.19, 12.04], [-3.56, 8.77, 12.04], [-3.56, 7.73, 13.82], [-1.78, 6.69, 13.82], [-5.35, 4.11, 13.82], [-1.78, 5.15, 15.6], [-3.56, 6.19, 15.6], [-3.56, 8.77, 15.6], [-3.56, 7.73, 17.39], [-1.78, 6.69, 17.39], [-5.35, 4.11, 17.39], [-1.78, 5.15, 19.17], [-3.56, 6.19, 19.17], [-3.56, 8.77, 19.17], [-3.62, 7.74, 20.88], [-1.89, 6.66, 20.98], [-5.37, 4.05, 20.94], [-1.84, 5.13, 22.84], [-3.65, 6.21, 22.99], [-3.69, 8.82, 22.65], [-3.5, 7.79, 24.49], [-1.71, 6.44, 24.64], [-5.27, 3.88, 24.32], [-0.0, 2.05, 6.88], [-5.35, 6.06, 6.54], [1.78, 3.34, 6.6], [-5.35, 4.68, 8.14], [0.0, 0.69, 8.39], [-0.0, 3.31, 8.43], [0.0, 2.52, 10.37], [-5.35, 6.72, 10.36], [1.78, 4.14, 10.2], [-5.35, 5.15, 12.04], [0.0, 1.04, 12.04], [0.0, 3.61, 12.04], [0.0, 2.58, 13.82], [-5.35, 6.69, 13.82], [1.78, 4.11, 13.82], [-5.35, 5.15, 15.6], [0.0, 1.04, 15.6], [0.0, 3.61, 15.6], [0.0, 2.58, 17.39], [-5.35, 6.69, 17.39], [1.78, 4.11, 17.39], [-5.35, 5.15, 19.17], [0.0, 1.04, 19.17], [0.0, 3.61, 19.17], [0.02, 2.66, 20.95], [-5.34, 6.64, 20.99], [1.68, 4.12, 20.96], [-5.35, 5.06, 22.68], [0.12, 1.11, 22.92], [0.21, 3.74, 23.05], [-0.19, 2.42, 24.53], [-5.4, 7.05, 25.1], [2.7, 4.42, 24.93], [-0.0, 7.2, 6.88], [1.78, 6.06, 6.54], [-1.78, 3.34, 6.6], [1.78, 4.68, 8.14], [0.0, 5.85, 8.39], [-3.57, 3.31, 8.43], [0.0, 7.67, 10.37], [-1.78, 1.57, 10.36], [-1.78, 4.14, 10.2], [1.78, 5.15, 12.04], [-0.0, 6.19, 12.04], [-3.56, 3.61, 12.04], [-3.56, 2.58, 13.82], [-1.78, 1.54, 13.82], [-1.78, 4.11, 13.82], [1.78, 5.15, 15.6], [-0.0, 6.19, 15.6], [-3.56, 3.61, 15.6], [-3.56, 2.58, 17.39], [-1.78, 1.54, 17.39], [-1.78, 4.11, 17.39], [1.78, 5.15, 19.17], [-0.0, 6.19, 19.17], [-3.56, 3.61, 19.17], [-0.06, 7.62, 20.88], [-1.74, 1.54, 21.1], [-1.52, 4.16, 21.02], [1.84, 5.15, 22.84], [-0.1, 6.25, 22.65], [-3.46, 3.68, 22.55], [-0.1, 7.69, 24.23], [-1.95, 1.43, 24.35], [-1.98, 3.94, 24.59], [-1.95, 4.25, 38.26], [-0.51, 1.77, 37.96], [0.64, 4.8, 37.41], [-3.22, 2.43, 37.4], [-1.76, 1.63, 35.58], [-2.09, 4.36, 35.46], [-0.98, 7.46, 34.86], [0.44, 5.04, 34.69], [-3.38, 4.26, 33.01], [-1.93, 1.84, 32.86], [-0.85, 4.94, 32.25], [-1.18, 7.68, 32.1], [0.34, 6.87, 30.45], [-3.6, 4.47, 30.24], [-0.67, 2.4, 29.74], [-1.04, 5.14, 29.48], [-4.84, 4.33, 27.65], [0.11, 7.14, 27.83], [3.01, 4.87, 26.84], [-0.91, 2.47, 27.13], [-3.73, 9.4, 38.26], [-2.29, 6.93, 37.96], [-4.71, 4.8, 37.41], [-5.0, 7.59, 37.4], [-3.55, 6.78, 35.58], [-3.88, 9.52, 35.46], [0.81, 2.3, 34.86], [-4.91, 5.04, 34.69], [1.97, 4.26, 33.01], [-3.71, 6.99, 32.86], [-6.19, 4.94, 32.25], [0.6, 2.53, 32.1], [-5.03, 6.9, 30.35], [1.76, 4.49, 30.24], [-2.47, 7.59, 29.73], [-6.35, 5.16, 29.43], [0.4, 4.35, 27.72], [-5.3, 7.03, 27.29], [-2.08, 5.0, 26.4], [-2.68, 7.63, 27.13]], "relaxed_positions_A": [[-3.56, 7.2, 6.88], [-1.78, 6.06, 6.54], [-1.78, 8.49, 6.6], [-1.78, 4.68, 8.14], [-3.56, 5.85, 8.39], [-3.57, 8.47, 8.43], [-3.56, 7.67, 10.37], [-1.78, 6.72, 10.36], [-5.35, 4.14, 10.2], [-1.78, 5.15, 12.04], [-3.56, 6.19, 12.04], [-3.56, 8.77, 12.04], [-3.56, 7.73, 13.82], [-1.78, 6.69, 13.82], [-5.35, 4.11, 13.82], [-1.78, 5.15, 15.6], [-3.56, 6.19, 15.6], [-3.56, 8.77, 15.6], [-3.56, 7.73, 17.39], [-1.78, 6.69, 17.39], [-5.35, 4.11, 17.39], [-1.78, 5.15, 19.17], [-3.56, 6.19, 19.17], [-3.56, 8.77, 19.17], [-3.63, 7.74, 20.9], [-1.9, 6.71, 20.97], [-5.32, 4.08, 20.93], [-1.82, 5.24, 22.81], [-3.72, 6.28, 22.91], [-3.63, 8.88, 22.62], [-3.51, 7.86, 24.39], [-1.64, 6.81, 24.14], [-5.35, 4.18, 24.45], [-0.0, 2.05, 6.88], [-5.35, 6.06, 6.54], [1.78, 3.34, 6.6], [-5.35, 4.68, 8.14], [0.0, 0.69, 8.39], [-0.0, 3.31, 8.43], [0.0, 2.52, 10.37], [-5.35, 6.72, 10.36], [1.78, 4.14, 10.2], [-5.35, 5.15, 12.04], [0.0, 1.04, 12.04], [0.0, 3.61, 12.04], [0.0, 2.58, 13.82], [-5.35, 6.69, 13.82], [1.78, 4.11, 13.82], [-5.35, 5.15, 15.6], [0.0, 1.04, 15.6], [0.0, 3.61, 15.6], [0.0, 2.58, 17.39], [-5.35, 6.69, 17.39], [1.78, 4.11, 17.39], [-5.35, 5.15, 19.17], [0.0, 1.04, 19.17], [0.0, 3.61, 19.17], [0.03, 2.71, 21.01], [-5.38, 6.67, 20.95], [1.72, 4.14, 20.95], [-5.38, 5.1, 22.67], [0.09, 1.15, 22.92], [0.19, 3.7, 23.01], [-0.27, 2.46, 24.52], [-5.39, 7.13, 25.09], [2.6, 4.5, 24.87], [-0.0, 7.2, 6.88], [1.78, 6.06, 6.54], [-1.78, 3.34, 6.6], [1.78, 4.68, 8.14], [0.0, 5.85, 8.39], [-3.57, 3.31, 8.43], [0.0, 7.67, 10.37], [-1.78, 1.57, 10.36], [-1.78, 4.14, 10.2], [1.78, 5.15, 12.04], [0.0, 6.19, 12.04], [-3.56, 3.61, 12.04], [-3.56, 2.58, 13.82], [-1.78, 1.54, 13.82], [-1.78, 4.11, 13.82], [1.78, 5.15, 15.6], [0.0, 6.19, 15.6], [-3.56, 3.61, 15.6], [-3.56, 2.58, 17.39], [-1.78, 1.54, 17.39], [-1.78, 4.11, 17.39], [1.78, 5.15, 19.17], [0.0, 6.19, 19.17], [-3.56, 3.61, 19.17], [0.01, 7.66, 20.97], [-1.67, 1.56, 21.03], [-1.68, 4.12, 20.99], [1.79, 5.22, 22.83], [-0.02, 6.02, 22.29], [-3.5, 3.69, 22.7], [-0.15, 8.06, 24.58], [-2.11, 1.64, 24.18], [-1.88, 4.2, 24.72], [-1.93, 4.11, 38.27], [-0.5, 1.63, 37.97], [0.65, 4.67, 37.42], [-3.2, 2.3, 37.41], [-1.75, 1.49, 35.59], [-2.08, 4.23, 35.46], [-0.96, 7.32, 34.86], [0.45, 4.9, 34.69], [-3.36, 4.12, 33.02], [-1.91, 1.7, 32.86], [-0.83, 4.8, 32.26], [-1.16, 7.54, 32.1], [0.37, 6.7, 30.44], [-3.58, 4.3, 30.24], [-0.64, 2.23, 29.73], [-1.02, 4.96, 29.5], [-4.75, 4.16, 27.59], [0.13, 6.92, 27.8], [3.03, 4.74, 26.8], [-0.86, 2.27, 27.14], [-3.71, 9.26, 38.27], [-2.28, 6.79, 37.97], [-4.69, 4.67, 37.42], [-4.98, 7.45, 37.41], [-3.53, 6.64, 35.59], [-3.86, 9.38, 35.46], [0.82, 2.16, 34.86], [-4.89, 4.9, 34.69], [1.99, 4.12, 33.02], [-3.69, 6.86, 32.86], [-6.18, 4.8, 32.26], [0.62, 2.39, 32.1], [-5.0, 6.72, 30.34], [1.8, 4.31, 30.23], [-2.44, 7.43, 29.68], [-6.32, 4.99, 29.42], [0.47, 4.15, 27.75], [-5.24, 6.88, 27.16], [-2.08, 4.73, 26.73], [-2.55, 7.47, 27.0]], "largest_force_eV_per_A": 0.047}, "run_times": ["structure search with the learned potential PET-MAD and D3 (139 atoms): 482 s on 16 vCPUs (AMD EPYC).", "r²SCAN+rVV10 potentials and edges of a bulk crystal in our DFT code (6 atoms): 4 s on 16 vCPUs (AMD EPYC).", "HSE06 band edges of a bulk crystal in our DFT code (6 atoms): 7 s on 16 vCPUs (AMD EPYC).", "r²SCAN+rVV10 relaxation of a slab in our DFT code, 3 runs (40 to 139 atoms): 45 to 2,382 s each on 16 vCPUs (AMD EPYC, Intel Xeon).", "r²SCAN+rVV10 single point of a slab in our DFT code, 3 runs (40 to 139 atoms): 27 to 366 s each on 16 vCPUs (AMD EPYC, Intel Xeon)."]}